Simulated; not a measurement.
{"series": "Paramagnetic pairs with Ti on a site of Hf in polar orthorhombic HfO₂, at the charge +2", "what_changes": "its partner (a small v is a vacancy)", "about": "These values are gathered from the members' own records, and the series may have further members that aren't given here. A pair of members is compared in the methods that have both. The methods disagree on it if two put it in opposite orders, each by more than any stated margin, and it's otherwise too close to tell if one is within that margin. Signs are counted likewise. A percentage is null where the mean size is within the margin. Agreement between methods doesn't show that they're right.", "quantities": [{"quantity": "the principal hyperfine coupling of ¹⁷⁷Hf, for the shell and along the axis where it's largest in HSE06, in MHz", "methods_and_checks": ["These are calculated by DFT in VASP, in HSE06, a dielectric-dependent PBE0, r²SCAN and PBEsol, all at HSE06's static structure, with no spin–orbit coupling. Even in the hybrids, a small isotropic part can be off by tens of per cent or more for that reason, as each record's tests on radicals show. Each cell has one k-point. For the same spin density a coupling goes as 1/S. Against measured couplings, HSE06's median error in size was 7% for nuclei other than transition-metal guests' own, which passed our check, and 39% for those, which missed it: d³ and d⁵ ions were too small, and the d⁷ and d⁸ ions of Co, Ni and Cu too large."], "members": [{"member": "F_O, S = 1/2", "note": "on site 1 of O's 2 kinds (3 Hf at a mean 2.10 Å in the crystal); its own record has a further note; the PAW file's error in its metal's a is large", "HSE06": -16.3, "DD-PBE0": -15.7, "r²SCAN": -16.6, "PBEsol": -13.4}, {"member": "H_i, S = 1/2", "note": "its own record has a further note; the PAW file's error in its metal's a is large", "HSE06": -14.7, "DD-PBE0": -14.2, "r²SCAN": -15.0, "PBEsol": -12.2}], "agreement": {"margin": 1.0, "all methods": {"on_each_member's_sign": {"agree": 2, "disagree": 0}, "on_each_pair's_order": {"agree": 1, "disagree": 0}}, "DD-PBE0 against HSE06": {"on_each_member's_sign": {"agree": 2, "disagree": 0}, "on_each_pair's_order": {"agree": 1, "disagree": 0}, "mean_difference": 0.55, "mean_absolute_difference_as_percent_of_the_mean_size": 3.5, "mean_absolute_difference_in_changes_between_members_as_percent_of_their_mean_size": 6.3}, "r²SCAN against HSE06": {"on_each_member's_sign": {"agree": 2, "disagree": 0}, "on_each_pair's_order": {"agree": 1, "disagree": 0}, "mean_difference": -0.3, "mean_absolute_difference_as_percent_of_the_mean_size": 1.9, "mean_absolute_difference_in_changes_between_members_as_percent_of_their_mean_size": 0.0}, "PBEsol against HSE06": {"on_each_member's_sign": {"agree": 2, "disagree": 0}, "on_each_pair's_order": {"agree": 1, "disagree": 0}, "mean_difference": 2.7, "mean_absolute_difference_as_percent_of_the_mean_size": 17.4, "mean_absolute_difference_in_changes_between_members_as_percent_of_their_mean_size": 25.0}}}, {"quantity": "the principal hyperfine coupling of ¹⁷O, for the shell and along the axis where it's largest in HSE06, in MHz", "methods_and_checks": ["These are calculated by DFT in VASP, in HSE06, a dielectric-dependent PBE0, r²SCAN and PBEsol, all at HSE06's static structure, with no spin–orbit coupling. Even in the hybrids, a small isotropic part can be off by tens of per cent or more for that reason, as each record's tests on radicals show. Each cell has one k-point. For the same spin density a coupling goes as 1/S. Against measured couplings, HSE06's median error in size was 7% for nuclei other than transition-metal guests' own, which passed our check, and 39% for those, which missed it: d³ and d⁵ ions were too small, and the d⁷ and d⁸ ions of Co, Ni and Cu too large."], "members": [{"member": "F_O, S = 1/2", "note": "on site 1 of O's 2 kinds (3 Hf at a mean 2.10 Å in the crystal); its own record has a further note; the PAW file's error in its metal's a is large", "HSE06": -249.0, "DD-PBE0": -241.0, "r²SCAN": -262.0, "PBEsol": -188.0}, {"member": "H_i, S = 1/2", "note": "its own record has a further note; the PAW file's error in its metal's a is large", "HSE06": -229.0, "DD-PBE0": -222.0, "r²SCAN": -240.0, "PBEsol": -175.0}], "agreement": {"margin": 1.0, "all methods": {"on_each_member's_sign": {"agree": 2, "disagree": 0}, "on_each_pair's_order": {"agree": 1, "disagree": 0}}, "DD-PBE0 against HSE06": {"on_each_member's_sign": {"agree": 2, "disagree": 0}, "on_each_pair's_order": {"agree": 1, "disagree": 0}, "mean_difference": 7.5, "mean_absolute_difference_as_percent_of_the_mean_size": 3.1, "mean_absolute_difference_in_changes_between_members_as_percent_of_their_mean_size": 5.0}, "r²SCAN against HSE06": {"on_each_member's_sign": {"agree": 2, "disagree": 0}, "on_each_pair's_order": {"agree": 1, "disagree": 0}, "mean_difference": -12.0, "mean_absolute_difference_as_percent_of_the_mean_size": 5.0, "mean_absolute_difference_in_changes_between_members_as_percent_of_their_mean_size": 10.0}, "PBEsol against HSE06": {"on_each_member's_sign": {"agree": 2, "disagree": 0}, "on_each_pair's_order": {"agree": 1, "disagree": 0}, "mean_difference": 57.5, "mean_absolute_difference_as_percent_of_the_mean_size": 24.1, "mean_absolute_difference_in_changes_between_members_as_percent_of_their_mean_size": 35.0}}}]}